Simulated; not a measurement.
{"series": "Ordered monolayers: R = 11-aminoundecyl; bare rutile SnO₂(110); 3.11 molecules per nm²", "what_changes": "the head", "about": "These values are gathered from the members' own records, and the series may have further members that aren't given here. A pair of members is compared in the methods that have both. The methods disagree on it if two put it in opposite orders, each by more than any stated margin, and it's otherwise too close to tell if one is within that margin. Signs are counted likewise. A percentage is null where the mean size is within the margin. Agreement between methods doesn't show that they're right.", "quantities": [{"quantity": "the energy of the equation, per molecule, in eV", "methods_and_checks": ["Plane-wave PAW DFT in VASP 6.6.1, at 0 K with no vibrations. rev-vdW-DF2 relaxed the structures, and r²SCAN+rVV10, optB88-vdW and BEEF-vdW are single points on those. These calculations missed our marks against measured monolayers, as their changes of work function are off by 69 to 87%, mostly too negative, and their energies are unchecked. A second, harder search of 55 random layers found a packing over 0.1 eV lower for 3 of them, by up to 0.3 eV (16%). It moved their changes of work function, which depend strongly on the packing, by about 0.14 eV (12%) on average, and by up to 1.6 eV."], "members": [{"member": "R–COOH → RCOO* + H*", "rev-vdW-DF2": -3.22, "r²SCAN+rVV10": -3.54, "optB88-vdW": -3.71, "BEEF-vdW": -2.82}, {"member": "R–PO(OH)₂ → RPO₃H* + H*", "note": "A proton has passed between the cell's heads, which hold 0 and 2 acidic H, so the equation gives only their average form.", "rev-vdW-DF2": -4.19, "r²SCAN+rVV10": -4.65, "optB88-vdW": -4.72, "BEEF-vdW": -3.46}, {"member": "R–SH → RS* + H*", "rev-vdW-DF2": -2.73, "r²SCAN+rVV10": -2.96, "optB88-vdW": -3.16, "BEEF-vdW": -2.23}], "agreement": {"margin": 0.1, "all methods": {"on_each_member's_sign": {"agree": 3, "disagree": 0}, "on_each_pair's_order": {"agree": 3, "disagree": 0}}, "r²SCAN+rVV10 against rev-vdW-DF2": {"on_each_member's_sign": {"agree": 3, "disagree": 0}, "on_each_pair's_order": {"agree": 3, "disagree": 0}, "mean_difference": -0.337, "mean_absolute_difference_as_percent_of_the_mean_size": 10.0, "mean_absolute_difference_in_changes_between_members_as_percent_of_their_mean_size": 15.8}, "optB88-vdW against rev-vdW-DF2": {"on_each_member's_sign": {"agree": 3, "disagree": 0}, "on_each_pair's_order": {"agree": 3, "disagree": 0}, "mean_difference": -0.483, "mean_absolute_difference_as_percent_of_the_mean_size": 14.3, "mean_absolute_difference_in_changes_between_members_as_percent_of_their_mean_size": 6.8}, "BEEF-vdW against rev-vdW-DF2": {"on_each_member's_sign": {"agree": 3, "disagree": 0}, "on_each_pair's_order": {"agree": 3, "disagree": 0}, "mean_difference": 0.543, "mean_absolute_difference_as_percent_of_the_mean_size": 16.1, "mean_absolute_difference_in_changes_between_members_as_percent_of_their_mean_size": 22.6}}}, {"quantity": "the change of work function, in eV", "methods_and_checks": ["Plane-wave PAW DFT in VASP 6.6.1, at 0 K with no vibrations. rev-vdW-DF2 relaxed the structures, and r²SCAN+rVV10, optB88-vdW and BEEF-vdW are single points on those. These calculations missed our marks against measured monolayers, as their changes of work function are off by 69 to 87%, mostly too negative, and their energies are unchecked. A second, harder search of 55 random layers found a packing over 0.1 eV lower for 3 of them, by up to 0.3 eV (16%). It moved their changes of work function, which depend strongly on the packing, by about 0.14 eV (12%) on average, and by up to 1.6 eV."], "members": [{"member": "R–COOH → RCOO* + H*", "rev-vdW-DF2": -2.5, "r²SCAN+rVV10": -2.56, "optB88-vdW": -2.5, "BEEF-vdW": -2.4}, {"member": "R–PO(OH)₂ → RPO₃H* + H*", "note": "A proton has passed between the cell's heads, which hold 0 and 2 acidic H, so the equation gives only their average form.", "rev-vdW-DF2": -1.36, "r²SCAN+rVV10": -1.4, "optB88-vdW": -1.36, "BEEF-vdW": -1.29}, {"member": "R–SH → RS* + H*", "rev-vdW-DF2": -1.24, "r²SCAN+rVV10": -1.17, "optB88-vdW": -1.22, "BEEF-vdW": -1.11}], "agreement": {"margin": 0.3, "all methods": {"on_each_member's_sign": {"agree": 3, "disagree": 0}, "on_each_pair's_order": {"agree": 2, "disagree": 0, "too_close_to_tell": 1}}, "r²SCAN+rVV10 against rev-vdW-DF2": {"on_each_member's_sign": {"agree": 3, "disagree": 0}, "on_each_pair's_order": {"agree": 2, "disagree": 0, "too_close_to_tell": 1}, "mean_difference": -0.01, "mean_absolute_difference_as_percent_of_the_mean_size": 3.3, "mean_absolute_difference_in_changes_between_members_as_percent_of_their_mean_size": 10.3}, "optB88-vdW against rev-vdW-DF2": {"on_each_member's_sign": {"agree": 3, "disagree": 0}, "on_each_pair's_order": {"agree": 2, "disagree": 0, "too_close_to_tell": 1}, "mean_difference": 0.00667, "mean_absolute_difference_as_percent_of_the_mean_size": 0.4, "mean_absolute_difference_in_changes_between_members_as_percent_of_their_mean_size": 1.6}, "BEEF-vdW against rev-vdW-DF2": {"on_each_member's_sign": {"agree": 3, "disagree": 0}, "on_each_pair's_order": {"agree": 2, "disagree": 0, "too_close_to_tell": 1}, "mean_difference": 0.1, "mean_absolute_difference_as_percent_of_the_mean_size": 5.9, "mean_absolute_difference_in_changes_between_members_as_percent_of_their_mean_size": 4.8}}}]}